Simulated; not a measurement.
{"film": "amorphous In–Ga–Zn oxide (In:Ga:Zn = 1:1:2)", "defect": "one Cl in place of an O", "series": "Cl atoms in place of O in amorphous In–Ga–Zn oxide (In:Ga:Zn = 1:1:2), from site to site", "method": "Plane-wave PAW DFT in our DFT code, at the one k-point (¼, ¼, ¼) and at the film's own fixed lattice. r²SCAN found the structures, with the middle of a smooth cutoff at 330 eV in the searches and then at 540 eV. HSE06, DD-PBE0 and HISS are single points at those structures, at 510 eV. DD-PBE0 has 1/ε∞ = 0.28 of exact exchange, by the film's calculated ε∞, and HISS is a double range-separated hybrid. An even number of electrons was relaxed without spin, and then tested for a lower magnetic state in r²SCAN, but not in the hybrids. \"HSE06, relaxed\" is no single point, but has each structure converged again in HSE06. At each charge DFT relaxed starting structures about the site. Where a first round of those gave a form of the wanted sort, with an even number of electrons, a learned potential proposed more. The lowest form of that sort was taken, which needn't be the lowest in the cell. Where hops were searched, it then settled, step by step, into any lower minimum that it reaches with its charge kept, either over less than 0.2 eV or, if that minimum is no hop away, by a way no higher than its lowest hop. The film wasn't annealed about it. At +1 it's the ion Cl⁻ at the chosen O's site, or within 2.5 Å of it. At −1, r²SCAN searched for a form that traps two further electrons on metals, of which one lies within 4.2 Å of that site or of the ion. Where there is none, or the level (+1/−1) lies over the conduction edge, it's a shallow donor as far as this search shows, and any such trap is at most metastable. Its starts had the ion at or beside its site, so that form and level are for an ion that has had no time to diffuse away. Parting into a neutral vacancy and a distant ion is often lower, and is estimated apart, where both were calculated. That adds the vacancy's formation energy to that of the added ion that is its cell's lowest in r²SCAN, with no interaction or barrier. Charge 0 wasn't searched, since all three traps of one electron that we tested gave it to the band in a larger cell. A hop moves the defect by over 1.5 Å, or changes which anions are bonded to each other. It keeps its charge all the way, and in r²SCAN has a barrier back of at least 0.15 eV. Ways on which the charge leaves for a band weren't aimed at, and don't count. A move of under 2.5 Å counts only if the ion both loses a metal and gains one. Changing places with an O was hardly searched. A hop may only cross the void that it's in, and leaving that can take several times as much, so the lowest doesn't show how mobile it is. Its hops were aimed at places between the film's atoms. Most leave its own site vacant, though an O may move in. Those by way of a second vacancy, which may be far lower, weren't searched. A hop's barrier is r²SCAN's highest saddle over the start, with no zero-point energy or correction for images. Where it has several, those within 0.1 eV of that one were tested too, and some lower ones, as where its prefactor is large. Its rate adds the waiting time over any of them that lengthens the wait by a quarter or more in some method. An untested one may still be the slowest. A rate is along that one way, and counts no time in any minimum but the start. A hop's end may fall further. A single hop may be undone, so these aren't the activation energies of diffusion. Climbing-image nudged elastic bands (NEBs) ran towards the likeliest neighbouring minima. A saddle was sought at each hump, and any that converged was relaxed down both sides, until saddles, or NEBs with no hump, joined the two ends, or a few rounds had run. The lowest hops found are given, with each sort of end in turn. Rates are from harmonic transition-state theory with quantum modes and no thermal expansion, times Skodje and Truhlar's tunnelling factor for a parabolic barrier. A prefactor is one saddle's rate divided by exp(−barrier/kT), so it includes the zero-point energy, which the barrier leaves out. Every method's rate has r²SCAN's prefactor, in which any other mode within 15 cm⁻¹ of zero counts as 15. The modes are the whole cell's, at the lower cutoff. Structures and charges are r²SCAN's. A way that was still unjoined after a few rounds of NEBs was dropped, unless those put it under every joined hop, in which case more were run. In, Ga and Zn count as bonded to O, F or N within 2.65, 2.35 and 2.5 Å, and to Cl within 0.35 more. Two anions are bonded within 2.1 Å, or 2.3 with Cl. A metal's count of O leaves out an added O₂. Its bond to O is broken or made if it passes that length by 0.15 Å on both sides.", "film's_making": "The film is modelled by 8 cubic, periodic and stoichiometric cells of 162 atoms, with no surface and no hydrogen of their own. A learned potential cooled each from a melt, at 30 K/ps from 1,900 to 700 K, at no pressure. Most compositions were cooled more slowly, but those like this one then tend to crystallise. r²SCAN relaxed the cells to zero pressure, though a cube keeps a shear stress of about 1 GPa, and aged them: it put a vacancy (neutral, and +2) or a proton at each O, or a hydride beside each metal atom, relaxed, undid that and relaxed again, and kept any form that was over 0.04 eV lower with no O–O or metal–metal bond. A wider search can still find lower ones. A sputtered or ALD film isn't made so, and its structure may differ.", "known_errors": "At 14 sites of seven such defects in two compositions, r²SCAN's search was repeated with about twice the starts and paths. Two, of F and Cl in an O's place, found lower starts and hadn't ended. Of the others' 14 lowest barriers, eight stayed within 0.05 eV, and six fell, by 3 to 23%, so a lower hop is often missed. Converged again in cells four times as large, in r²SCAN at the lower cutoff, 13 barriers moved by 0.06 eV (root mean square; 4% of their mean), and one of them by about 20%. Another, which moves 26 atoms, didn't converge there. At the same structures, 94 r²SCAN barriers, none of them O₂'s, differed in VASP by 0.05 eV (root mean square; 4% of their mean), and the oxide ion's by 9%. Against the RPA at the same structures, 131 barriers of F, Cl, N₂ and the oxide ion differed by 8% in r²SCAN, 4% in HSE06, 5% in DD-PBE0 and 14% in HISS (root mean squares, over their mean of 1.3 eV). These defects' prefactors weren't tested, and nor was the harmonic approximation.", "lab_check": "We know of no measured barrier or rate that is surely this defect's, so these values are unchecked.", "cell": {"atoms": "In18 Ga18 Zn36 O90", "side_Å": 12.8, "film's_density_g/cm³": 5.67}, "site": "cell 6, site 116 (InZn3), an O that was chosen at random, apart from its cell's others", "charges": [{"charge": "+1", "start": {"it_is": "a chloride ion", "its_anions": [{"atom": "Cl", "its_metals_(and_how_many_O_each_has)": "Zn at 2.32 Å (4 O), In at 2.53 Å (4 O), Zn at 2.72 Å (3 O)", "Bader_charge_e": -0.63}]}, "search": "36 relaxations at neighbouring places, 12 NEBs and 11 saddles, some of which may be the same", "hops": [{"hop": "Cl moves to another place", "its_move_Å": 4.46, "its_metals": {"kept": "none", "lost": "InZn2", "gained": "GaZn2"}, "from_its_site_at_the_start_and_the_end_Å": [0.7, 4.0], "an_O_ends_within_1_Å_of_where_it_was": false, "saddles_on_the_way": 1, "film's_change": {"furthest_move": "Cl by 4.46 Å", "move_over_0.5_Å": "1 Cl, 4 Zn and 6 O", "bonds_broken": "6 Zn–O", "bonds_made": "1 In–O and 7 Zn–O"}, "saddle": {"its_unstable_mode_moves_most": "O", "its_anions": [{"atom": "Cl", "its_metals_(and_how_many_O_each_has)": "Zn at 2.36 Å (4 O), Zn at 2.37 Å (4 O), Zn at 2.79 Å (4 O)", "Bader_charge_e": -0.67}], "moving_O's_metals": "Zn at 1.84 Å (4 O), Zn at 1.86 Å (4 O), Zn at 1.95 Å (4 O)", "atoms_within_3.5_Å_of_the_moving_O_xyz": "O 0.00 0.00 0.00; Zn 0.65 -1.00 -1.40; Zn 0.56 0.71 1.63; Zn -1.52 0.98 -0.72; O -0.88 0.32 -2.45; Cl -1.48 -0.27 2.37; O 2.58 -0.65 -1.26; O 1.34 2.31 -1.65; O 2.10 1.97 1.28; O -1.88 2.49 0.44; In 2.91 1.41 -0.60; Ga 0.47 1.43 -2.99; O 1.62 -0.22 3.04", "imaginary_wavenumber_cm⁻¹": 69}, "end": {"it_is": "a chloride ion", "its_anions": [{"atom": "Cl", "its_metals_(and_how_many_O_each_has)": "Zn at 2.32 Å (4 O), Ga at 2.55 Å (4 O), Zn at 2.79 Å (4 O)", "Bader_charge_e": -0.69}]}, "end_over_the_start_eV": {"r²SCAN": 2.87, "HSE06": 2.92, "DD-PBE0": 2.94, "HISS": 3.07, "HSE06, relaxed": 2.91}, "barrier_eV": {"r²SCAN": 3.09, "HSE06": 3.13, "DD-PBE0": 3.15, "HISS": 3.28, "HSE06, relaxed": 3.12}, "barrier's_range_across_methods": {"eV": 0.19, "percent_of_their_mean": 6}, "repeats": [{"method": "r²SCAN in VASP 6.6.1, with its usual PAW potentials (In_d, Ga_d, Zn, O and Cl), at 600 eV and at the same k-point and structures. Where a filled level lies within 0.5 eV of the conduction edge, the lower of a singlet and a triplet is taken. A charged cell's PBEsol start warns of BRMIX, as it begins from neutral atoms.", "barrier_eV": 3.1}], "zero-point_change_eV": -0.03, "rates": {"100 °C": {"prefactor_THz": 79.0, "log10_of_the_rate_per_second": {"r²SCAN": -27.8, "HSE06": -28.4, "DD-PBE0": -28.6, "HISS": -30.4, "HSE06, relaxed": -28.2}, "range_in_decades": 2.6}, "250 °C": {"prefactor_THz": 75.0, "log10_of_the_rate_per_second": {"r²SCAN": -15.9, "HSE06": -16.3, "DD-PBE0": -16.5, "HISS": -17.7, "HSE06, relaxed": -16.1}, "range_in_decades": 1.8}, "400 °C": {"prefactor_THz": 73.0, "log10_of_the_rate_per_second": {"r²SCAN": -9.3, "HSE06": -9.6, "DD-PBE0": -9.7, "HISS": -10.7, "HSE06, relaxed": -9.5}, "range_in_decades": 1.4}}}], "barriers_of_the_other_hops_that_were_found,_in_r²SCAN_at_the_lower_cutoff_eV": [3.29], "notes": ["While its hops were searched, it settled 0.21 eV under the first search's lowest form, in r²SCAN, and they start from there."]}], "note_on_the_runs": "A run of rough relaxations has up to four, with the time of all and the steps of the longest.", "run_times": ["rough r²SCAN relaxations of a search, in our DFT code, 10 runs (162 atoms): 418 to 1,057 s each on 4 vCPUs (AMD EPYC, Intel Xeon).", "rough r²SCAN bands, with their saddles and descents, in our DFT code, 12 runs (162 atoms): 197 to 7,879 s each on 4 vCPUs (AMD EPYC, Intel Xeon).", "r²SCAN saddle search and single point, in our DFT code (162 atoms): 291 s on 8 vCPUs (AMD EPYC).", "single points in HSE06, DD-PBE0, HISS, with the search for lower states, in our DFT code, 2 runs (162 atoms): 42 to 53 s each on one H100.", "HSE06 saddle search and single point, in our DFT code (162 atoms): 32 s on one H100.", "r²SCAN relaxation and single point, in our DFT code (162 atoms): 308 s on 8 vCPUs (Intel Xeon).", "HSE06 relaxation and single point, in our DFT code (162 atoms): 22 s on one H100.", "the whole cell's rough r²SCAN force constants, by finite differences, in our DFT code, 2 runs (162 atoms): 183 to 190 s each on one H100."]}